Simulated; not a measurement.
{"material": "P-62m Pd₂Si(10-10) on P-3m1 SrZn₂As₂(0001)", "family": "metals on semiconductors and insulators", "design": {"substrate": "SrZn2As2", "film": "Pd2Si", "fit": 1}, "method": "One abrupt interface between two stoichiometric slabs in vacuum, at 0 K, with the film strained to the substrate. Indices are on the axes of each space group's standard setting. Each crystal was relaxed beforehand in r²SCAN+rVV10 in VASP. The learned potential PET-MAD ranked its faces and endings, and with D3 chose the arrangement, and but for magnetic metals and some other magnets set the film's thinning and inner displacements and each slab's far face, which DFT holds as they are. r²SCAN+rVV10 in our DFT code (PAW, 480 eV, dipole correction) relaxed up to 6 Å on each side of the interface, and the same atoms of each slab alone, for up to three pairs of endings. The values are those of the pair with the highest work of separation less the cost of its two cuts, which is the potential's less what the bare slabs gain in DFT. Band edges are those of the unstrained bulk crystals in HSE06, plus any spin–orbit shift from r²SCAN in VASP, lined up by the atoms' potentials in each slab's middle, and followed to the interface along any field there.", "check_against_measurements": {"summary": "The barriers were compared with published measurements on 249 pairs, whatever face was measured and with a pair's two barriers related by its measured gap, and were 0.45 eV off for electrons and 0.53 for holes (root mean square), with the largest misses on wide gaps. Their differences between two substrates under one metal beat predicting none, though for electrons only narrowly without the gaps of over 5 eV, but those between two metals on one substrate didn't: they were 0.44 eV off against 0.38, though 70% of those measured at 0.2 eV or more had the right sign. The works were compared with those of 62 pairs, mostly from liquid drops on ceramics or glass and then raised by 28% (the median by which the solid metals' calculated surface energies exceed their liquids' measured surface tensions), and were 0.76 J/m² too high on average, most of all on nitrides, SiC and diamond, and their differences were worse than predicting none (1.04 against 0.54 J/m²). The dipole is unchecked. Where two metals' barriers were calculated to differ by 0.65 eV or more, the measured difference was typically a third of that, so a ranking of metals is the calculation's, and may not hold in real contacts. The 25 electron barriers that were calculated at 0.6 eV or less, with 1.5 eV or more for holes, were 0.5 eV too low on average. About a fifth of the library was added after this comparison: most of its magnets, ordered alloys and semimetals, every crystal of over 24 atoms, and those with Pr, Nd or a noble gas. Eleven electron barriers with those metals, seven of them Cr's, were then 0.77 eV off, or 0.43 without Cr on BN, which was 2.2 eV too low. Three more were stopped unfinished.", "properties": {"electron barrier": {"bar": "missed, with an error in a change of substrate of 0.63 eV, against a bar of 0.40 and 1.31 for predicting no change", "least_change_taken_as_resolved": "0.65 eV"}, "hole barrier": {"bar": "missed, with an error in a change of substrate of 0.80 eV, against a bar of 0.40 and 1.71 for predicting no change", "least_change_taken_as_resolved": "0.8 eV"}}, "failed": {"a barrier's change between two metals on one substrate": "an error of 0.44 eV, against a bar of 0.40 and 0.38 for predicting no change", "work of separation": "an error in a change of 1.04 J/m², against a bar of 0.45 and 0.54 for predicting no change"}}, "known_limit": "Against measurements of liquid metals on crystals with a gap, this method's works of separation did worse than predicting no change. They are those of ideal, clean faces, and can be many times the measured ones, above all on diamond, SiC and nitrides.", "warnings": ["Nothing tests how far the two crystals would react in time, or whether this interface could be grown. Other faces, endings or oxygen contents can give very different values."], "substrate": {"formula": "SrZn2As2", "space_group": "P-3m1", "lattice_lengths_A": [4.202, 4.202, 7.247], "face": "(0001)", "cells_in_the_ending": 1, "outer_planes_before_relaxing": "Zn, As at 0.7 Å, Sr at 2.7 Å", "on_the_relaxed_bare_face": "each element's outermost atom lies at a depth of 0.0 Å for Zn, 0.3 Å for As and 2.5 Å for Sr", "hse06_gap_eV": 1.09, "r2scan_rvv10_gap_without_spin_orbit_coupling_eV": 0.73, "spin_orbit_coupling_included": true, "bare_ionisation_energy_eV": 4.71, "bare_electron_affinity_eV": 3.62}, "film": {"formula": "Pd2Si", "space_group": "P-62m", "lattice_lengths_A": [6.466, 6.466, 3.492], "face": "(10-10)", "cells_in_the_ending": 1, "outer_planes_before_relaxing": "Pd, Si at 0.3 Å, Pd at 0.7 Å, Pd₂Si at 2.2 Å", "on_the_relaxed_bare_face": "each element's outermost atom lies at a depth of 0.0 Å for Pd and 0.2 Å for Si", "note": "The lattice lengths are the unstrained crystal's, and the bare levels the strained film's.", "bare_work_function_eV": 4.75}, "fit": "2 cells of Pd₂Si(10-10) on 3 of SrZn₂As₂(0001), with [1-213] along [1-100], in 45.9 Å² and 114 atoms; the film is strained by +4.2% and −2.5% in the plane and −0.8% along its normal", "values": {"electron_barrier_eV": 0.76, "hole_barrier_eV": 0.33, "work_of_separation_J_per_m2": 1.56, "shortest_distance_across_A": 2.49, "interface_dipole_eV": 0.37}, "standard_errors": {"work_of_separation_J_per_m2": 0.06, "electron_barrier_eV": 0.04, "hole_barrier_eV": 0.04, "interface_dipole_eV": 0.02, "shortest_distance_across_A": 0.01}, "definitions": {"electron_barrier_eV": "The substrate's conduction edge less the Fermi level.", "hole_barrier_eV": "The Fermi level less the substrate's valence edge.", "work_of_separation_J_per_m2": "The energy to part the interface into two relaxed slabs, with the film still strained.", "shortest_distance_across_A": "The shortest distance between an atom of the substrate and one of the film.", "interface_dipole_eV": "How far joining raises the film's levels against the substrate's, from where a common vacuum level puts them.", "standard_errors": "Rough allowances for tied endings, a field in a slab, charge in r²SCAN's bands or a semimetal's gap on the k-mesh. They aren't statistical, and leave out the method's own error."}, "search": ["the learned potential PET-MAD, with D3's dispersion, relaxed 30 placings of 3 pairs of endings, and has a work of separation of 1.70 J/m² for this one", "SrZn₂As₂ ends, before relaxing and in one cell of its face, in Zn, As at 0.7 Å, Sr at 2.7 Å", "Pd₂Si ends, before relaxing and in one cell of its face, in Pd, Si at 0.3 Å, Pd at 0.7 Å, Pd₂Si at 2.2 Å"], "other_endings": ["in the same DFT with Pd₂Si ending in Pd, Si at 0.4 Å, Pd at 0.7 Å, Pd at 1.9 Å, which ranks 0.00 J/m² behind: electron barrier 0.68 eV, hole barrier 0.41 eV, dipole +0.33 eV and work of separation 1.68 J/m², with a bare work function of 4.64 eV for Pd₂Si and Pd–Zn nearest across (its joined cell's furthest atom, of Pd, moved 0.45 Å)", "in the same DFT with Pd₂Si ending in Pd₂Si, Pd at 1.5 Å, Si at 1.9 Å, Pd at 2.2 Å, which ranks 0.26 J/m² behind: electron barrier 0.90 eV, hole barrier 0.19 eV, dipole +0.15 eV and work of separation 1.43 J/m², with a bare work function of 4.67 eV for Pd₂Si and Si–Zn nearest across (its joined cell's furthest atom, of Pd, moved 0.44 Å)", "another pair of endings ties with the first, in this ranking or in the potential's alone, so its values could have come first"], "bonding": "shortest distance across 2.49 Å (Si–Zn, the film's atom first); contacts within 1.17 times their covalent radii and 0.7 Å of both atoms' shortest: Si–Zn 4.4 per nm² at 2.49–2.57 Å, Pd–Zn 13.1 per nm² at 2.55–2.83 Å, Pd–As 4.4 per nm² at 2.67 Å", "structure": {"cell_A": [[0.0, 7.278, 0.0], [-6.303, -3.639, 0.0], [0.0, 0.0, 57.6]], "symbols": "Zn As Sr As Zn Zn As Sr As Zn Zn As Sr As Zn Zn As Sr As Zn Zn As Sr As Zn Zn As Sr As Zn Zn As Sr As Zn Zn As Sr As Zn Zn As Sr As Zn Zn As Sr As Zn Zn As Sr As Zn Zn As Sr As Zn Pd Si Pd Pd Pd Si Pd Si Pd Pd Si Pd Pd Pd Si Pd Si Pd Pd Si Pd Pd Pd Si Pd Si Pd Pd Si Pd Pd Pd Si Pd Si Pd Pd Si Pd Pd Pd Si Pd Si Pd Pd Si Pd Pd Pd Si Pd Si Pd", "substrate_atoms": 60, "positions_from_the_learned_potential_A": [[-2.1, 1.21, 6.96], [-4.21, 2.43, 7.3], [-4.2, 0.0, 9.41], [-2.1, 1.21, 11.38], [-4.2, 2.43, 12.1], [-2.1, 1.21, 13.97], [-4.2, 2.43, 14.69], [-4.2, 0.0, 16.66], [-2.1, 1.21, 18.63], [-4.2, 2.43, 19.35], [-2.1, 1.21, 21.22], [-4.2, 2.43, 21.94], [-4.2, 0.0, 23.9], [-2.1, 1.21, 25.87], [-4.2, 2.43, 26.59], [-2.1, 1.21, 28.46], [-4.2, 2.42, 29.19], [-4.22, -0.01, 31.15], [-2.08, 1.22, 33.1], [-4.25, 2.36, 33.73], [-4.2, -2.43, 6.96], [-0.0, 2.43, 7.3], [-6.3, -3.64, 9.41], [-4.2, -2.43, 11.38], [-6.3, -1.21, 12.1], [-4.2, -2.43, 13.97], [-6.3, -1.21, 14.69], [0.0, 0.0, 16.66], [-4.2, -2.43, 18.63], [-6.3, -1.21, 19.35], [-4.2, -2.43, 21.22], [-6.3, -1.21, 21.94], [0.0, 0.0, 23.9], [-4.2, -2.43, 25.87], [-6.3, -1.21, 26.59], [-4.2, -2.43, 28.46], [-0.0, 2.42, 29.18], [-0.0, 7.26, 31.13], [-4.18, 4.82, 33.16], [-6.26, -1.21, 33.64], [-0.0, 4.85, 6.96], [-2.1, -1.21, 7.3], [-2.1, 3.64, 9.41], [-0.0, 4.85, 11.38], [-2.1, 6.07, 12.1], [-0.0, 4.85, 13.97], [-2.1, 6.07, 14.69], [-2.1, 3.64, 16.66], [-0.0, 4.85, 18.63], [-2.1, 6.07, 19.35], [-0.0, 4.85, 21.22], [-2.1, 6.07, 21.94], [-2.1, 3.64, 23.9], [-0.0, 4.85, 25.87], [-2.1, 6.07, 26.59], [-0.0, 4.85, 28.46], [-2.11, -1.21, 29.18], [-2.1, 3.65, 31.13], [-0.07, 4.86, 33.14], [-2.11, -1.19, 33.77], [-4.19, -1.19, 50.64], [-0.23, 2.88, 50.43], [-1.42, 4.93, 50.18], [-5.3, 0.73, 48.75], [-5.76, -2.1, 48.56], [-0.22, 6.49, 48.74], [-1.36, 4.84, 47.24], [-0.2, 2.85, 46.79], [-3.95, -1.59, 46.45], [-5.55, 1.18, 45.33], [-4.91, 3.71, 45.0], [-6.08, -1.55, 44.6], [-3.67, -2.09, 43.14], [-1.02, 4.23, 43.15], [-4.92, 0.08, 43.15], [-6.08, -1.54, 41.69], [-1.76, 5.53, 41.29], [-5.55, 1.18, 40.96], [-3.96, -1.55, 39.83], [-0.2, 2.85, 39.51], [-1.38, 4.84, 39.04], [-5.28, 0.7, 37.64], [-5.77, -2.15, 37.74], [-0.23, 6.49, 37.58], [-1.37, 4.98, 36.02], [-0.21, 2.94, 36.04], [-4.16, -1.32, 35.53], [-1.04, 0.63, 50.64], [-3.39, 1.06, 50.43], [-4.57, 3.11, 50.18], [-2.14, 2.55, 48.75], [-2.61, -0.28, 48.56], [-3.37, 4.67, 48.74], [-4.51, 3.02, 47.24], [-3.36, 1.03, 46.79], [-0.8, 0.23, 46.45], [-2.4, 2.99, 45.33], [-1.76, 5.53, 45.0], [-2.93, 0.27, 44.6], [-0.52, -0.27, 43.14], [-4.17, 2.42, 43.15], [-1.76, 1.9, 43.15], [-2.93, 0.28, 41.69], [-4.91, 3.71, 41.29], [-2.4, 3.0, 40.96], [-0.81, 0.21, 39.85], [-3.31, 1.03, 39.49], [-4.49, 3.02, 39.05], [-2.14, 2.55, 37.56], [-2.61, -0.28, 37.66], [-3.35, 4.68, 37.56], [-4.6, 3.11, 36.14], [-3.45, 1.05, 35.84], [-1.07, 0.7, 35.49]], "relaxed_positions_A": [[-2.1, 1.21, 6.96], [-4.21, 2.43, 7.3], [-4.2, 0.0, 9.41], [-2.1, 1.21, 11.38], [-4.2, 2.43, 12.1], [-2.1, 1.21, 13.97], [-4.2, 2.43, 14.69], [-4.2, 0.0, 16.66], [-2.1, 1.21, 18.63], [-4.2, 2.43, 19.35], [-2.1, 1.21, 21.22], [-4.2, 2.43, 21.94], [-4.2, 0.0, 23.9], [-2.1, 1.21, 25.87], [-4.2, 2.43, 26.59], [-2.1, 1.21, 28.46], [-4.2, 2.42, 29.18], [-4.22, -0.01, 31.16], [-2.06, 1.21, 33.08], [-4.24, 2.37, 33.75], [-4.2, -2.43, 6.96], [-0.0, 2.43, 7.3], [-6.3, -3.64, 9.41], [-4.2, -2.43, 11.38], [-6.3, -1.21, 12.1], [-4.2, -2.43, 13.97], [-6.3, -1.21, 14.69], [0.0, 0.0, 16.66], [-4.2, -2.43, 18.63], [-6.3, -1.21, 19.35], [-4.2, -2.43, 21.22], [-6.3, -1.21, 21.94], [0.0, 0.0, 23.9], [-4.2, -2.43, 25.87], [-6.3, -1.21, 26.59], [-4.2, -2.43, 28.46], [0.0, 2.42, 29.17], [0.01, 7.25, 31.12], [-4.17, 4.82, 33.16], [-6.25, -1.24, 33.64], [-0.0, 4.85, 6.96], [-2.1, -1.21, 7.3], [-2.1, 3.64, 9.41], [0.0, 4.85, 11.38], [-2.1, 6.07, 12.1], [0.0, 4.85, 13.97], [-2.1, 6.07, 14.69], [-2.1, 3.64, 16.66], [0.0, 4.85, 18.63], [-2.1, 6.07, 19.35], [0.0, 4.85, 21.22], [-2.1, 6.07, 21.94], [-2.1, 3.64, 23.9], [0.0, 4.85, 25.87], [-2.1, 6.07, 26.59], [0.0, 4.85, 28.46], [-2.11, -1.21, 29.17], [-2.1, 3.65, 31.12], [-0.06, 4.84, 33.16], [-2.11, -1.19, 33.8], [-4.19, -1.16, 50.67], [-0.24, 2.9, 50.45], [-1.42, 4.96, 50.2], [-5.3, 0.75, 48.78], [-5.77, -2.08, 48.59], [-0.22, 6.52, 48.77], [-1.37, 4.86, 47.27], [-0.21, 2.87, 46.82], [-3.96, -1.57, 46.47], [-5.55, 1.2, 45.36], [-4.92, 3.73, 45.03], [-6.08, -1.52, 44.63], [-3.68, -2.07, 43.17], [-1.02, 4.26, 43.17], [-4.92, 0.1, 43.17], [-6.08, -1.52, 41.72], [-1.77, 5.55, 41.32], [-5.56, 1.21, 40.99], [-3.94, -1.57, 39.85], [-0.22, 2.85, 39.53], [-1.37, 4.85, 39.05], [-5.29, 0.71, 37.65], [-5.77, -2.12, 37.75], [-0.23, 6.51, 37.59], [-1.37, 5.0, 36.05], [-0.22, 2.96, 36.05], [-4.16, -1.29, 35.56], [-1.04, 0.66, 50.67], [-3.39, 1.08, 50.45], [-4.57, 3.14, 50.2], [-2.15, 2.57, 48.78], [-2.62, -0.26, 48.59], [-3.37, 4.7, 48.77], [-4.52, 3.04, 47.27], [-3.36, 1.05, 46.82], [-0.81, 0.25, 46.47], [-2.4, 3.02, 45.36], [-1.77, 5.55, 45.03], [-2.93, 0.3, 44.63], [-0.52, -0.25, 43.17], [-4.17, 2.44, 43.17], [-1.77, 1.92, 43.17], [-2.93, 0.3, 41.72], [-4.92, 3.74, 41.32], [-2.4, 3.03, 40.99], [-0.8, 0.21, 39.87], [-3.33, 1.03, 39.51], [-4.49, 3.03, 39.07], [-2.14, 2.57, 37.56], [-2.61, -0.25, 37.68], [-3.35, 4.69, 37.56], [-4.61, 3.13, 36.16], [-3.46, 1.08, 35.84], [-1.09, 0.71, 35.52]], "largest_force_eV_per_A": 0.018}, "run_times": ["structure search with the learned potential PET-MAD and D3 (114 atoms): 141 s on 16 vCPUs (Intel Xeon).", "r²SCAN+rVV10 potentials and edges of a bulk crystal in our DFT code (5 atoms): 5 s on 16 vCPUs (AMD EPYC).", "HSE06 band edges of a bulk crystal in our DFT code (5 atoms): 7 s on 16 vCPUs (AMD EPYC).", "r²SCAN+rVV10 relaxation of a slab in our DFT code, 7 runs (54 to 114 atoms): 84 to 2,728 s each on 16 vCPUs (AMD EPYC, Intel Xeon).", "r²SCAN+rVV10 single point of a slab in our DFT code, 3 runs (114 atoms): 285 to 497 s each on 60 vCPUs (Intel Xeon).", "r²SCAN+rVV10 single point of a slab in our DFT code, 4 runs (54 to 60 atoms): 102 to 498 s each on 16 vCPUs (Intel Xeon)."]}